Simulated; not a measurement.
{"series": "Paramagnetic Re on a site of a group-IV crystal, at the charge +1, with S = 1", "what_changes": "the host or the site, and with them perhaps the atom that holds the spin", "about": "These values are gathered from the members' own records, and the series may have further members that aren't given here. A pair of members is compared in the methods that have both. The methods disagree on it if two put it in opposite orders, each by more than any stated margin, and it's otherwise too close to tell if one is within that margin. Signs are counted likewise. A percentage is null where the mean size is within the margin. Agreement between methods doesn't show that they're right.", "quantities": [{"quantity": "the net spin in the space that is nearer to the guest than to any other atom, in electrons", "methods_and_checks": ["These are calculated by DFT in VASP, in HSE06, a dielectric-dependent PBE0, r²SCAN and PBEsol, all at HSE06's static structure, with no spin–orbit coupling. Even in the hybrids, a small isotropic part can be off by tens of per cent or more for that reason, as each record's tests on radicals show. Each cell has one k-point. For the same spin density a coupling goes as 1/S. Against measured couplings, HSE06's median error in size was 7% for nuclei other than transition-metal guests' own, which passed our check, and 39% for those, which missed it: d³ and d⁵ ions were too small, and the d⁷ and d⁸ ions of Co, Ni and Cu too large."], "members": [{"member": "Re_C(+1) in diamond", "HSE06": 1.461, "DD-PBE0": 1.433, "r²SCAN": 1.417, "PBEsol": 1.338}, {"member": "Re_Si(+1) in 4H-SiC", "note": "on the quasi-cubic site of Si", "HSE06": 1.433, "DD-PBE0": 1.378, "r²SCAN": 1.371, "PBEsol": 1.247}, {"member": "Re_Si(+1) in SiGe, ordered as zinc blende (the real alloy is random)", "note": "no value for PBEsol, whose state differs from HSE06's", "HSE06": 1.903, "DD-PBE0": 1.656, "r²SCAN": 1.743}, {"member": "Re_Si(+1) in silicon", "note": "no value for PBEsol, whose state differs from HSE06's", "HSE06": 1.716, "DD-PBE0": 1.48, "r²SCAN": 1.533}], "agreement": {"margin": 0.02, "all methods": {"on_each_member's_sign": {"agree": 4, "disagree": 0}, "on_each_pair's_order": {"agree": 6, "disagree": 0}}, "DD-PBE0 against HSE06": {"on_each_member's_sign": {"agree": 4, "disagree": 0}, "on_each_pair's_order": {"agree": 6, "disagree": 0}, "mean_difference": -0.142, "mean_absolute_difference_as_percent_of_the_mean_size": 8.7, "mean_absolute_difference_in_changes_between_members_as_percent_of_their_mean_size": 50.3}, "r²SCAN against HSE06": {"on_each_member's_sign": {"agree": 4, "disagree": 0}, "on_each_pair's_order": {"agree": 6, "disagree": 0}, "mean_difference": -0.112, "mean_absolute_difference_as_percent_of_the_mean_size": 6.9, "mean_absolute_difference_in_changes_between_members_as_percent_of_their_mean_size": 30.9}, "PBEsol against HSE06": {"on_each_member's_sign": {"agree": 2, "disagree": 0}, "on_each_pair's_order": {"agree": 1, "disagree": 0}, "mean_difference": -0.154, "mean_absolute_difference_as_percent_of_the_mean_size": 10.7, "mean_absolute_difference_in_changes_between_members_as_percent_of_their_mean_size": 225.0}}}]}